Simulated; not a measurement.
{"material": "C2/m NbAs₂(20-1) on R-3m GeSb₂Te₄(0001)", "family": "metals on semiconductors and insulators", "design": {"substrate": "GeSb2Te4", "film": "NbAs2", "fit": 1}, "method": "One abrupt interface between two stoichiometric slabs in vacuum, at 0 K, with the film strained to the substrate. Indices are on the axes of each space group's standard setting. Each crystal was relaxed beforehand in r²SCAN+rVV10 in VASP. The learned potential PET-MAD ranked its faces and endings, and with D3 chose the arrangement, and but for magnetic metals and some other magnets set the film's thinning and inner displacements and each slab's far face, which DFT holds as they are. r²SCAN+rVV10 in our DFT code (PAW, 480 eV, dipole correction) relaxed up to 6 Å on each side of the interface, and the same atoms of each slab alone, for up to three pairs of endings. The values are those of the pair with the highest work of separation less the cost of its two cuts, which is the potential's less what the bare slabs gain in DFT. Band edges are those of the unstrained bulk crystals in HSE06, plus any spin–orbit shift, lined up by the atoms' potentials in each slab's middle, and followed to the interface along any field there. The spin–orbit shifts of GeSb₂Te₄ are HSE06's own, on that build. They're how far the whole zone's edges move, against the mean potential, when the coupling is turned on.", "check_against_measurements": {"summary": "The barriers were compared with published measurements on 249 pairs, whatever face was measured and with a pair's two barriers related by its measured gap, and were 0.45 eV off for electrons and 0.53 for holes (root mean square), with the largest misses on wide gaps. Their differences between two substrates under one metal beat predicting none, though for electrons only narrowly without the gaps of over 5 eV, but those between two metals on one substrate didn't: they were 0.44 eV off against 0.38, though 70% of those measured at 0.2 eV or more had the right sign. The works were compared with those of 62 pairs, mostly from liquid drops on ceramics or glass and then raised by 28% (the median by which the solid metals' calculated surface energies exceed their liquids' measured surface tensions), and were 0.76 J/m² too high on average, most of all on nitrides, SiC and diamond, and their differences were worse than predicting none (1.04 against 0.54 J/m²). The dipole is unchecked. Where two metals' barriers were calculated to differ by 0.65 eV or more, the measured difference was typically a third of that, so a ranking of metals is the calculation's, and may not hold in real contacts. The 25 electron barriers that were calculated at 0.6 eV or less, with 1.5 eV or more for holes, were 0.5 eV too low on average. About a fifth of the library was added after this comparison: most of its magnets, ordered alloys and semimetals, every crystal of over 24 atoms, and those with Pr, Nd or a noble gas. Eleven electron barriers with those metals, seven of them Cr's, were then 0.77 eV off, or 0.43 without Cr on BN, which was 2.2 eV too low. Three more were stopped unfinished.", "properties": {"electron barrier": {"bar": "missed, with an error in a change of substrate of 0.63 eV, against a bar of 0.40 and 1.31 for predicting no change", "least_change_taken_as_resolved": "0.65 eV"}, "hole barrier": {"bar": "missed, with an error in a change of substrate of 0.80 eV, against a bar of 0.40 and 1.71 for predicting no change", "least_change_taken_as_resolved": "0.8 eV"}}, "failed": {"a barrier's change between two metals on one substrate": "an error of 0.44 eV, against a bar of 0.40 and 0.38 for predicting no change", "work of separation": "an error in a change of 1.04 J/m², against a bar of 0.45 and 0.54 for predicting no change"}}, "known_limit": "Against measurements of liquid metals on crystals with a gap, this method's works of separation did worse than predicting no change. They are those of ideal, clean faces, and can be many times the measured ones, above all on diamond, SiC and nitrides. Our DFT code often warns that a k-mesh, which is shifted off Γ, lacks the crystal's symmetry. For 107 bulk crystals with that warning, the HSE06 gaps were within 0.1 eV of VASP's. Its effect on the slabs is untested.", "warnings": ["GeSb₂Te₄ is a small ordered cell, which stands for a crystal whose mixed atoms are usually disordered. Its gap and band edges may differ from a random one's by a few tenths of an eV.", "Nothing tests how far the two crystals would react in time, or whether this interface could be grown. Other faces, endings or oxygen contents can give very different values."], "caution": "Some of these results are doubtful; see the notes after them.", "substrate": {"formula": "GeSb2Te4", "space_group": "R-3m", "lattice_lengths_A": [4.26, 4.26, 41.25], "face": "(0001)", "cells_in_the_ending": 1, "outer_planes_before_relaxing": "Te, Sb at 1.7 Å", "on_the_relaxed_bare_face": "each element's outermost atom lies at a depth of 0.0 Å for Te, 1.7 Å for Sb and 5.4 Å for Ge", "hse06_gap_eV": 0.12, "r2scan_rvv10_gap_without_spin_orbit_coupling_eV": 0.31, "spin_orbit_coupling_included": true, "bare_ionisation_energy_eV": 4.61, "bare_electron_affinity_eV": 4.48}, "film": {"formula": "NbAs2", "space_group": "C2/m", "lattice_lengths_A": [9.362, 3.405, 7.82], "face": "(20-1)", "cells_in_the_ending": 1, "outer_planes_before_relaxing": "As₂, Nb at 0.8 Å, Nb at 1.9 Å, As₂ at 2.6 Å", "on_the_relaxed_bare_face": "each element's outermost atom lies at a depth of 0.0 Å for As and 0.8 Å for Nb", "note": "The lattice lengths are the unstrained crystal's, and the bare levels the strained film's.", "bare_work_function_eV": 5.28}, "fit": "7 cells of NbAs₂(20-1) on 10 of GeSb₂Te₄(0001), with [1-32] along [1-210], in 157.2 Å² and 266 atoms; the film is strained by +0.5% and −4.4% in the plane and +1.4% along its normal", "values": {"electron_barrier_eV": 0.08, "hole_barrier_eV": 0.04, "work_of_separation_J_per_m2": 0.43, "shortest_distance_across_A": 2.9, "interface_dipole_eV": 0.72}, "standard_errors": {"electron_barrier_eV": 0.2, "hole_barrier_eV": 0.2, "interface_dipole_eV": 0.2}, "definitions": {"electron_barrier_eV": "The substrate's conduction edge less the Fermi level.", "hole_barrier_eV": "The Fermi level less the substrate's valence edge.", "work_of_separation_J_per_m2": "The energy to part the interface into two relaxed slabs, with the film still strained.", "shortest_distance_across_A": "The shortest distance between an atom of the substrate and one of the film.", "interface_dipole_eV": "How far joining raises the film's levels against the substrate's, from where a common vacuum level puts them.", "standard_errors": "Rough allowances for tied endings, a field in a slab, charge in r²SCAN's bands or a semimetal's gap on the k-mesh. They aren't statistical, and leave out the method's own error."}, "search": ["the learned potential PET-MAD, with D3's dispersion, relaxed 32 placings, and has a work of separation of 0.59 J/m² for this one", "GeSb₂Te₄ ends, before relaxing and in one cell of its face, in Te, Sb at 1.7 Å", "NbAs₂ ends, before relaxing and in one cell of its face, in As₂, Nb at 0.8 Å, Nb at 1.9 Å, As₂ at 2.6 Å"], "other_endings": [], "bonding": "shortest distance across 2.90 Å (As–Te, the film's atom first); contacts within 1.17 times their covalent radii and 0.7 Å of both atoms' shortest: As–Te 1.9 per nm² at 2.90–2.99 Å, Nb–Te 1.9 per nm² at 3.30–3.53 Å", "structure": {"cell_A": [[-8.52, 0.0, 0.0], [-2.13, -18.446, 0.0], [0.0, 0.0, 53.76]], "symbols": "Te Sb Te Ge Te Sb Te Te Sb Te Ge Te Sb Te Te Sb Te Ge Te Sb Te Te Sb Te Ge Te Sb Te Te Sb Te Ge Te Sb Te Te Sb Te Ge Te Sb Te Te Sb Te Ge Te Sb Te Te Sb Te Ge Te Sb Te Te Sb Te Ge Te Sb Te Te Sb Te Ge Te Sb Te Te Sb Te Ge Te Sb Te Te Sb Te Ge Te Sb Te Te Sb Te Ge Te Sb Te Te Sb Te Ge Te Sb Te Te Sb Te Ge Te Sb Te Te Sb Te Ge Te Sb Te Te Sb Te Ge Te Sb Te Te Sb Te Ge Te Sb Te Te Sb Te Ge Te Sb Te Te Sb Te Ge Te Sb Te As As Nb Nb As As As As Nb Nb As As As As Nb Nb As As As As Nb Nb As As As As Nb Nb As As As As Nb Nb As As As As Nb Nb As As As As Nb Nb As As As As Nb Nb As As As As Nb Nb As As As As Nb Nb As As As As Nb Nb As As As As Nb Nb As As As As Nb Nb As As As As Nb Nb As As As As Nb Nb As As As As Nb Nb As As As As Nb Nb As As As As Nb Nb As As As As Nb Nb As As As As Nb Nb As As", "substrate_atoms": 140, "positions_from_the_learned_potential_A": [[-8.52, -12.3, 7.31], [-6.38, -13.52, 9.01], [-8.52, -14.75, 11.02], [-8.52, -12.3, 12.67], [-6.39, -13.53, 14.36], [-6.39, -11.07, 16.37], [-8.52, -12.3, 18.07], [-6.39, -13.53, 21.03], [-8.52, -14.76, 22.73], [-8.52, -12.3, 24.74], [-6.39, -13.53, 26.42], [-6.37, -11.05, 28.09], [-8.56, -12.36, 30.04], [-6.39, -13.61, 31.85], [-4.26, -12.3, 7.31], [-2.12, -13.52, 9.01], [-4.26, -14.75, 11.02], [-4.26, -12.3, 12.67], [-2.13, -13.53, 14.36], [-2.13, -11.07, 16.37], [-4.26, -12.3, 18.07], [-2.13, -13.53, 21.03], [-4.26, -14.76, 22.73], [-4.26, -12.3, 24.74], [-2.13, -13.53, 26.42], [-2.12, -11.09, 28.09], [-4.33, -12.27, 30.12], [-2.11, -13.52, 31.78], [-6.39, -8.61, 7.31], [-4.25, -9.84, 9.01], [-6.39, -11.06, 11.02], [-6.39, -8.61, 12.67], [-4.26, -9.84, 14.36], [-4.26, -7.38, 16.37], [-6.39, -8.61, 18.07], [-4.26, -9.84, 21.03], [-6.39, -11.07, 22.73], [-6.39, -8.61, 24.74], [-4.26, -9.84, 26.42], [-4.31, -7.37, 28.09], [-6.5, -8.62, 30.23], [-4.43, -9.78, 31.92], [-8.52, -4.92, 7.31], [-6.38, -6.15, 9.01], [-8.52, -7.38, 11.02], [-8.52, -4.92, 12.67], [-6.39, -6.15, 14.36], [-6.39, -3.69, 16.37], [-8.52, -4.92, 18.07], [-6.39, -6.15, 21.03], [-8.52, -7.38, 22.73], [-8.52, -4.92, 24.74], [-6.39, -6.15, 26.42], [-6.44, -3.66, 28.06], [-8.49, -5.02, 30.22], [-6.55, -6.26, 32.19], [-2.13, -8.61, 7.31], [-8.51, -9.84, 9.01], [-2.13, -11.06, 11.02], [-2.13, -8.61, 12.67], [-8.52, -9.84, 14.36], [-8.52, -7.38, 16.37], [-2.13, -8.61, 18.07], [-8.52, -9.84, 21.03], [-2.13, -11.07, 22.73], [-2.13, -8.61, 24.74], [-8.52, -9.84, 26.42], [-8.62, -7.39, 28.14], [-2.22, -8.56, 30.02], [-8.65, -9.9, 31.8], [-4.26, -4.92, 7.31], [-2.12, -6.15, 9.01], [-4.26, -7.38, 11.02], [-4.26, -4.92, 12.67], [-2.13, -6.15, 14.36], [-2.13, -3.69, 16.37], [-4.26, -4.92, 18.07], [-2.13, -6.15, 21.03], [-4.26, -7.38, 22.73], [-4.26, -4.92, 24.74], [-2.13, -6.15, 26.42], [-2.19, -3.72, 28.14], [-4.22, -4.85, 29.96], [-2.26, -6.15, 31.74], [-6.39, -1.23, 7.31], [-4.25, -2.46, 9.01], [-6.39, -3.69, 11.02], [-6.39, -1.23, 12.67], [-4.26, -2.46, 14.36], [-4.26, -0.0, 16.37], [-6.39, -1.23, 18.07], [-4.26, -2.46, 21.03], [-6.39, -3.69, 22.73], [-6.39, -1.23, 24.74], [-4.26, -2.46, 26.42], [-4.24, -0.02, 28.05], [-6.26, -1.18, 30.06], [-4.18, -2.44, 31.8], [-2.13, -1.23, 7.31], [-8.51, -2.46, 9.01], [-2.13, -3.69, 11.02], [-2.13, -1.23, 12.67], [-8.52, -2.46, 14.36], [-0.0, -0.0, 16.37], [-2.13, -1.23, 18.07], [-8.52, -2.46, 21.03], [-2.13, -3.69, 22.73], [-2.13, -1.23, 24.74], [-8.52, -2.46, 26.42], [-10.61, -18.43, 28.07], [-2.05, -1.2, 30.12], [-8.45, -2.4, 31.8], [-6.39, -15.99, 7.31], [-4.25, -17.21, 9.01], [-6.39, -18.44, 11.02], [-6.39, -15.99, 12.67], [-4.26, -17.22, 14.36], [-4.26, -14.76, 16.37], [-6.39, -15.99, 18.07], [-4.26, -17.22, 21.03], [-6.39, -18.45, 22.73], [-6.39, -15.99, 24.74], [-4.26, -17.22, 26.42], [-4.17, -14.74, 28.13], [-6.33, -16.04, 30.13], [-4.14, -17.17, 31.81], [-2.13, -15.99, 7.31], [-8.51, -17.21, 9.01], [-10.65, -18.44, 11.02], [-2.13, -15.99, 12.67], [-8.52, -17.22, 14.36], [-8.52, -14.76, 16.37], [-2.13, -15.99, 18.07], [-8.52, -17.22, 21.03], [-10.65, -18.45, 22.73], [-2.13, -15.99, 24.74], [-8.52, -17.22, 26.42], [-8.48, -14.77, 28.07], [-2.08, -15.92, 30.0], [-8.32, -17.25, 31.86], [-10.07, -17.52, 46.45], [-2.4, -1.4, 46.31], [-4.13, -17.36, 45.64], [-4.03, -2.51, 44.51], [-3.59, -0.02, 43.89], [-2.4, -18.18, 43.69], [-2.13, -15.81, 41.8], [-5.18, -18.13, 41.59], [-2.6, -18.28, 40.97], [-4.66, -0.84, 39.83], [-2.07, -0.99, 39.21], [-3.02, -16.49, 39.01], [-4.92, -0.93, 37.09], [-1.6, -0.65, 36.88], [-3.3, -16.6, 36.3], [-3.21, -1.77, 35.16], [-4.95, -17.73, 34.52], [-10.1, -17.39, 34.38], [-3.68, -14.89, 46.45], [-6.66, -17.21, 46.31], [-6.26, -14.72, 45.64], [-8.29, -18.32, 44.51], [-7.85, -15.83, 43.89], [-4.53, -15.55, 43.69], [-4.26, -13.17, 41.8], [-7.31, -15.49, 41.59], [-4.73, -15.65, 40.97], [-8.92, -16.65, 39.83], [-6.33, -16.8, 39.21], [-5.14, -13.85, 39.01], [-9.17, -16.75, 37.11], [-5.89, -16.47, 36.86], [-5.38, -13.98, 36.3], [-7.5, -17.56, 35.09], [-7.05, -15.07, 34.53], [-3.64, -14.79, 34.38], [-5.81, -12.25, 46.45], [-8.79, -14.57, 46.31], [-8.39, -12.09, 45.64], [-1.9, -15.68, 44.51], [-9.98, -13.19, 43.89], [-6.66, -12.91, 43.69], [-6.39, -10.54, 41.8], [-9.44, -12.86, 41.59], [-6.86, -13.01, 40.97], [-2.53, -14.01, 39.83], [-8.46, -14.16, 39.21], [-7.26, -11.21, 39.01], [-2.76, -14.13, 37.15], [-7.95, -13.81, 36.9], [-7.42, -11.33, 36.3], [-9.6, -14.96, 35.2], [-9.09, -12.5, 34.58], [-5.66, -12.15, 34.41], [-7.94, -9.62, 46.45], [-2.4, -11.94, 46.31], [-2.0, -9.45, 45.64], [-4.03, -13.05, 44.51], [-3.59, -10.56, 43.89], [-8.79, -10.28, 43.69], [-8.52, -7.9, 41.8], [-3.05, -10.22, 41.59], [-8.99, -10.38, 40.97], [-4.66, -11.38, 39.83], [-2.07, -11.53, 39.21], [-9.38, -8.58, 39.01], [-4.82, -11.48, 37.1], [-1.5, -11.18, 36.89], [-1.01, -8.69, 36.3], [-3.12, -12.37, 35.21], [-2.57, -9.94, 34.53], [-7.71, -9.45, 34.44], [-1.55, -6.98, 46.45], [-4.53, -9.3, 46.31], [-4.13, -6.82, 45.64], [-6.16, -10.41, 44.51], [-5.72, -7.92, 43.89], [-2.4, -7.64, 43.69], [-2.13, -5.27, 41.8], [-5.18, -7.59, 41.59], [-2.6, -7.74, 40.97], [-6.79, -8.74, 39.83], [-4.2, -8.89, 39.21], [-3.0, -5.95, 39.01], [-6.9, -8.82, 37.05], [-3.62, -8.57, 36.87], [-3.18, -6.07, 36.32], [-5.15, -9.7, 35.08], [-4.74, -7.22, 34.51], [-1.36, -6.85, 34.43], [-3.68, -4.35, 46.45], [-6.66, -6.67, 46.31], [-6.26, -4.18, 45.64], [-8.29, -7.78, 44.51], [-7.85, -5.29, 43.89], [-4.53, -5.01, 43.69], [-4.26, -2.63, 41.8], [-7.31, -4.95, 41.59], [-4.73, -5.1, 40.97], [-8.92, -6.11, 39.83], [-6.33, -6.26, 39.21], [-5.13, -3.3, 38.99], [-9.07, -6.19, 37.1], [-5.76, -5.93, 36.91], [-5.36, -3.44, 36.27], [-7.32, -6.98, 35.11], [-7.05, -4.46, 34.46], [-3.56, -4.25, 34.38], [-5.81, -1.71, 46.45], [-8.79, -4.03, 46.31], [-8.39, -1.55, 45.64], [-1.9, -5.14, 44.51], [-1.46, -2.65, 43.89], [-6.66, -2.37, 43.69], [-8.52, -18.44, 41.8], [-0.92, -2.32, 41.59], [-6.86, -2.47, 40.97], [-2.53, -3.47, 39.83], [-8.46, -3.62, 39.21], [-7.27, -0.67, 39.0], [-2.76, -3.56, 37.12], [-7.92, -3.28, 36.91], [-7.54, -0.78, 36.28], [-1.02, -4.38, 35.21], [-0.69, -1.88, 34.51], [-5.78, -1.6, 34.38]], "relaxed_positions_A": [[-8.52, -12.3, 7.31], [-6.38, -13.52, 9.01], [-8.52, -14.75, 11.02], [-8.52, -12.3, 12.67], [-6.39, -13.53, 14.36], [-6.39, -11.07, 16.37], [-8.52, -12.3, 18.07], [-6.39, -13.53, 21.03], [-8.52, -14.76, 22.73], [-8.52, -12.3, 24.74], [-6.39, -13.53, 26.42], [-6.37, -11.09, 28.07], [-8.56, -12.33, 30.06], [-6.39, -13.6, 31.92], [-4.26, -12.3, 7.31], [-2.12, -13.52, 9.01], [-4.26, -14.75, 11.02], [-4.26, -12.3, 12.67], [-2.13, -13.53, 14.36], [-2.13, -11.07, 16.37], [-4.26, -12.3, 18.07], [-2.13, -13.53, 21.03], [-4.26, -14.76, 22.73], [-4.26, -12.3, 24.74], [-2.13, -13.53, 26.42], [-2.11, -11.09, 28.09], [-4.37, -12.26, 30.15], [-2.11, -13.52, 31.76], [-6.39, -8.61, 7.31], [-4.25, -9.84, 9.01], [-6.39, -11.06, 11.02], [-6.39, -8.61, 12.67], [-4.26, -9.84, 14.36], [-4.26, -7.38, 16.37], [-6.39, -8.61, 18.07], [-4.26, -9.84, 21.03], [-6.39, -11.07, 22.73], [-6.39, -8.61, 24.74], [-4.26, -9.84, 26.42], [-4.31, -7.4, 28.1], [-6.51, -8.62, 30.32], [-4.41, -9.82, 31.93], [-8.52, -4.92, 7.31], [-6.38, -6.15, 9.01], [-8.52, -7.38, 11.02], [-8.52, -4.92, 12.67], [-6.39, -6.15, 14.36], [-6.39, -3.69, 16.37], [-8.52, -4.92, 18.07], [-6.39, -6.15, 21.03], [-8.52, -7.38, 22.73], [-8.52, -4.92, 24.74], [-6.39, -6.15, 26.42], [-6.46, -3.68, 28.06], [-8.47, -5.03, 30.24], [-6.55, -6.28, 32.13], [-2.13, -8.61, 7.31], [-8.51, -9.84, 9.01], [-2.13, -11.06, 11.02], [-2.13, -8.61, 12.67], [-8.52, -9.84, 14.36], [-8.52, -7.38, 16.37], [-2.13, -8.61, 18.07], [-8.52, -9.84, 21.03], [-2.13, -11.07, 22.73], [-2.13, -8.61, 24.74], [-8.52, -9.84, 26.42], [-8.61, -7.41, 28.14], [-2.23, -8.54, 30.04], [-8.67, -9.91, 31.9], [-4.26, -4.92, 7.31], [-2.12, -6.15, 9.01], [-4.26, -7.38, 11.02], [-4.26, -4.92, 12.67], [-2.13, -6.15, 14.36], [-2.13, -3.69, 16.37], [-4.26, -4.92, 18.07], [-2.13, -6.15, 21.03], [-4.26, -7.38, 22.73], [-4.26, -4.92, 24.74], [-2.13, -6.15, 26.42], [-2.18, -3.71, 28.14], [-4.19, -4.82, 29.97], [-2.27, -6.11, 31.76], [-6.39, -1.23, 7.31], [-4.25, -2.46, 9.01], [-6.39, -3.69, 11.02], [-6.39, -1.23, 12.67], [-4.26, -2.46, 14.36], [-4.26, 0.0, 16.37], [-6.39, -1.23, 18.07], [-4.26, -2.46, 21.03], [-6.39, -3.69, 22.73], [-6.39, -1.23, 24.74], [-4.26, -2.46, 26.42], [-4.23, -0.03, 28.06], [-6.27, -1.18, 30.08], [-4.19, -2.46, 31.78], [-2.13, -1.23, 7.31], [-8.51, -2.46, 9.01], [-2.13, -3.69, 11.02], [-2.13, -1.23, 12.67], [-8.52, -2.46, 14.36], [0.0, 0.0, 16.37], [-2.13, -1.23, 18.07], [-8.52, -2.46, 21.03], [-2.13, -3.69, 22.73], [-2.13, -1.23, 24.74], [-8.52, -2.46, 26.42], [-10.63, -18.45, 28.08], [-2.01, -1.18, 30.16], [-8.41, -2.46, 31.85], [-6.39, -15.99, 7.31], [-4.25, -17.21, 9.01], [-6.39, -18.44, 11.02], [-6.39, -15.99, 12.67], [-4.26, -17.22, 14.36], [-4.26, -14.76, 16.37], [-6.39, -15.99, 18.07], [-4.26, -17.22, 21.03], [-6.39, -18.45, 22.73], [-6.39, -15.99, 24.74], [-4.26, -17.22, 26.42], [-4.18, -14.75, 28.13], [-6.31, -16.02, 30.19], [-4.11, -17.17, 31.9], [-2.13, -15.99, 7.31], [-8.51, -17.21, 9.01], [-10.65, -18.44, 11.02], [-2.13, -15.99, 12.67], [-8.52, -17.22, 14.36], [-8.52, -14.76, 16.37], [-2.13, -15.99, 18.07], [-8.52, -17.22, 21.03], [-10.65, -18.45, 22.73], [-2.13, -15.99, 24.74], [-8.52, -17.22, 26.42], [-8.45, -14.76, 28.09], [-2.1, -15.91, 30.03], [-8.33, -17.26, 31.87], [-10.06, -17.52, 46.64], [-2.38, -1.39, 46.49], [-4.11, -17.35, 45.83], [-4.01, -2.5, 44.69], [-3.57, -0.01, 44.08], [-2.38, -18.18, 43.88], [-2.11, -15.81, 41.99], [-5.17, -18.12, 41.77], [-2.58, -18.28, 41.15], [-4.64, -0.83, 40.02], [-2.06, -0.98, 39.4], [-3.01, -16.49, 39.2], [-4.9, -0.94, 37.26], [-1.6, -0.63, 37.04], [-3.27, -16.6, 36.48], [-3.2, -1.78, 35.33], [-4.94, -17.74, 34.7], [-10.14, -17.43, 34.55], [-3.67, -14.88, 46.64], [-6.64, -17.2, 46.49], [-6.24, -14.72, 45.83], [-8.27, -18.31, 44.69], [-7.83, -15.82, 44.08], [-4.51, -15.54, 43.88], [-4.24, -13.17, 41.99], [-7.3, -15.49, 41.77], [-4.71, -15.64, 41.15], [-8.9, -16.64, 40.02], [-6.32, -16.79, 39.4], [-5.13, -13.85, 39.19], [-9.16, -16.75, 37.28], [-5.89, -16.42, 37.01], [-5.36, -13.97, 36.46], [-7.5, -17.58, 35.29], [-7.04, -15.11, 34.62], [-3.66, -14.8, 34.52], [-5.8, -12.25, 46.64], [-8.77, -14.57, 46.49], [-8.37, -12.08, 45.83], [-1.88, -15.68, 44.69], [-9.96, -13.19, 44.08], [-6.64, -12.91, 43.88], [-6.37, -10.54, 41.99], [-9.43, -12.85, 41.77], [-6.84, -13.01, 41.15], [-2.51, -14.01, 40.02], [-8.45, -14.16, 39.4], [-7.25, -11.21, 39.19], [-2.75, -14.12, 37.3], [-7.95, -13.79, 37.04], [-7.42, -11.33, 36.46], [-9.59, -14.95, 35.36], [-9.07, -12.52, 34.67], [-5.67, -12.15, 34.55], [-7.93, -9.61, 46.64], [-2.38, -11.93, 46.49], [-1.98, -9.45, 45.83], [-4.01, -13.04, 44.69], [-3.57, -10.55, 44.08], [-8.77, -10.27, 43.88], [-8.5, -7.9, 41.99], [-3.04, -10.22, 41.77], [-8.97, -10.37, 41.15], [-4.64, -11.37, 40.02], [-2.06, -11.52, 39.4], [-9.37, -8.58, 39.19], [-4.82, -11.48, 37.26], [-1.5, -11.16, 37.04], [-1.0, -8.69, 36.48], [-3.11, -12.34, 35.37], [-2.58, -9.92, 34.63], [-7.74, -9.45, 34.61], [-1.54, -6.98, 46.64], [-4.51, -9.3, 46.49], [-4.11, -6.81, 45.83], [-6.14, -10.41, 44.69], [-5.7, -7.92, 44.08], [-2.38, -7.64, 43.88], [-2.11, -5.26, 41.99], [-5.17, -7.58, 41.77], [-2.58, -7.74, 41.15], [-6.77, -8.74, 40.02], [-4.19, -8.89, 39.4], [-2.99, -5.94, 39.2], [-6.88, -8.81, 37.21], [-3.6, -8.54, 37.04], [-3.17, -6.08, 36.48], [-5.15, -9.68, 35.28], [-4.74, -7.22, 34.53], [-1.4, -6.85, 34.59], [-3.67, -4.34, 46.64], [-6.64, -6.66, 46.49], [-6.24, -4.18, 45.83], [-8.27, -7.77, 44.69], [-7.83, -5.28, 44.08], [-4.51, -5.0, 43.88], [-4.24, -2.63, 41.99], [-7.3, -4.95, 41.77], [-4.71, -5.1, 41.15], [-8.9, -6.1, 40.02], [-6.32, -6.25, 39.4], [-5.13, -3.31, 39.2], [-9.04, -6.19, 37.25], [-5.74, -5.91, 37.06], [-5.36, -3.44, 36.48], [-7.3, -6.96, 35.27], [-7.02, -4.44, 34.55], [-3.6, -4.28, 34.56], [-5.8, -1.71, 46.64], [-8.77, -4.03, 46.49], [-8.37, -1.54, 45.83], [-1.88, -5.14, 44.69], [-1.44, -2.65, 44.08], [-6.64, -2.37, 43.88], [-8.5, -18.44, 41.99], [-0.91, -2.31, 41.77], [-6.84, -2.47, 41.15], [-2.51, -3.47, 40.02], [-8.45, -3.62, 39.4], [-7.27, -0.68, 39.2], [-2.73, -3.57, 37.27], [-7.92, -3.27, 37.07], [-7.52, -0.79, 36.48], [-1.0, -4.37, 35.36], [-0.68, -1.88, 34.67], [-5.83, -1.65, 34.56]], "largest_force_eV_per_A": 0.076}, "notes_on_the_results": {"warnings": ["Spin–orbit coupling may close or invert GeSb₂Te₄'s gap, so its edges may be out by a few tenths of an eV.", "The Fermi level has reached r²SCAN's own valence band, whose carriers hold it back, so the barriers are less sure. The edges are read just behind the relaxed atoms.", "NbAs₂ has few states at its Fermi level, which its faces, strain or doping can therefore move, and it's calculated without spin–orbit coupling.", "The comparison with measurements had no search of the whole zone, and took every spin–orbit shift from r²SCAN, so it doesn't test how the edges of GeSb₂Te₄ are found here."]}, "run_times": ["structure search with the learned potential PET-MAD and D3 (266 atoms): 381 s on 16 vCPUs (AMD EPYC).", "r²SCAN+rVV10 potentials and edges of a bulk crystal in our DFT code (7 atoms): 18 s on 16 vCPUs (Intel Xeon).", "HSE06 band edges of a bulk crystal in our DFT code (7 atoms): 31 s on 16 vCPUs (AMD EPYC).", "r²SCAN+rVV10 relaxation of a slab in our DFT code (266 atoms): 2,453 s on 60 vCPUs (Intel Xeon).", "r²SCAN+rVV10 single point of a slab in our DFT code (266 atoms): 1,387 s on 60 vCPUs (Intel Xeon).", "r²SCAN+rVV10 relaxation of a slab in our DFT code, 2 runs (126 to 140 atoms): 201 to 275 s each on 16 vCPUs (AMD EPYC).", "r²SCAN+rVV10 single point of a slab in our DFT code, 2 runs (126 to 140 atoms): 235 to 268 s each on 16 vCPUs (AMD EPYC).", "r²SCAN+rVV10 relaxation of a slab in our DFT code, with no result as it stopped with an error, 2 runs: 392 to 399 s each on 16 vCPUs (AMD EPYC).", "HSE06 band edges of GeSb₂Te₄, at listed points and over the zone, in our DFT code (7 atoms): 35 s on 16 vCPUs (Intel Xeon).", "HSE06 band edges of GeSb₂Te₄ over the zone, without and with spin–orbit coupling, each started from r²SCAN, in our DFT code (7 atoms): 131 s on 16 vCPUs (Intel Xeon)."]}